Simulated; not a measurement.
{"material": "amorphous Si₇₇Al₂₃ oxide", "family": "silicate, aluminate and oxynitride glasses", "design": {"Al": 23, "Mg": 0, "Sr": 0, "La": 0, "Y": 0, "Sc": 0, "Ta": 0, "Ti": 0, "nitrogen": 0}, "nominal_atomic_percent": {"Si": 26.69, "Al": 7.97, "O": 65.34}, "method": "One small cell of this glass, which a learned potential quenched from the melt. r²SCAN in the DFT code relaxed the atoms without spin, in a cell whose volume the potential had set, and HSE06 was run on the result. A gap lies between a cell's highest filled and lowest empty levels at Γ, so tail and defect states count. The formation energy is from the elements' crystals and O₂ and N₂ molecules, with no correction. The quench is many orders of magnitude faster than any real melt's, and the glass has no hydrogen or pores, so a deposited film may be denser or lighter. This composition may crystallise or unmix when it is really melted.", "check_against_measurements": "None of these values has been checked against measurements.", "atoms_in_the_cell": {"Al": 6, "O": 51, "Si": 21}, "shows_crystalline_order": false, "formation_energy_ev_per_atom": -2.929, "r2scan_gap_ev": 4.711, "hse06_gap_ev": 5.811, "relaxation": {"converged": true, "steps": 6, "energy_change_ev": -0.09, "largest_force_left_ev_per_angstrom": 0.023}, "structure_from_the_learned_potential": {"cubic_cell_side_angstrom": 10.43, "positions_angstrom": {"Al": [[5.875, 10.405, 3.967], [6.097, 6.38, 7.598], [6.263, 9.715, 0.869], [9.075, 5.602, 0.184], [0.814, 4.45, 5.544], [1.726, 3.36, 2.798]], "O": [[3.261, 1.32, 6.398], [1.859, 7.515, 7.713], [2.126, 6.559, 2.479], [3.723, 7.19, 9.28], [0.722, 2.958, 6.336], [4.933, 5.618, 6.567], [0.029, 8.901, 1.248], [8.743, 7.556, 5.28], [10.291, 0.314, 7.156], [10.102, 7.128, 3.243], [4.22, 0.982, 3.937], [0.777, 2.989, 1.474], [7.845, 9.879, 7.101], [7.506, 4.915, 0.734], [3.975, 3.537, 5.222], [9.203, 2.257, 10.24], [2.329, 5.579, 5.846], [2.033, 2.214, 4.073], [2.058, 8.909, 10.127], [0.749, 4.69, 3.761], [9.39, 1.646, 5.01], [3.796, 1.561, 1.292], [7.172, 3.526, 8.946], [7.895, 9.404, 1.262], [5.927, 8.092, 7.592], [5.215, 3.416, 0.156], [7.772, 6.034, 7.242], [9.222, 9.739, 9.443], [8.98, 2.497, 7.571], [3.904, 1.657, 9.019], [4.21, 5.914, 3.981], [0.003, 5.906, 6.42], [5.928, 0.778, 0.07], [2.429, 9.935, 2.152], [5.167, 9.9, 2.365], [9.523, 4.651, 9.192], [5.649, 8.293, 0.152], [0.854, 0.725, 0.369], [8.834, 7.283, 10.314], [5.907, 9.344, 5.279], [5.492, 0.334, 7.397], [9.67, 8.08, 7.565], [7.355, 0.729, 3.678], [10.365, 5.467, 1.316], [9.493, 1.273, 2.317], [0.981, 8.022, 5.24], [9.663, 9.701, 4.014], [3.234, 9.664, 7.997], [3.176, 4.162, 2.347], [4.487, 6.222, 1.283], [5.779, 5.785, 9.395]], "Si": [[1.348, 9.725, 0.882], [9.988, 1.816, 6.512], [1.384, 6.93, 6.339], [0.6, 5.993, 2.628], [9.255, 9.653, 7.845], [4.91, 6.933, 10.329], [3.768, 0.385, 2.372], [3.978, 5.163, 5.4], [8.952, 0.725, 3.737], [2.734, 8.363, 8.789], [6.293, 9.453, 6.844], [8.793, 3.242, 8.993], [6.443, 4.365, 10.113], [10.246, 1.831, 0.983], [8.997, 6.876, 6.723], [3.532, 5.705, 2.487], [3.338, 2.049, 4.975], [9.963, 8.195, 4.411], [9.064, 8.783, 0.362], [3.957, 0.662, 7.727], [4.761, 1.86, 10.405]]}}, "structure_relaxed_by_dft": {"cubic_cell_side_angstrom": 10.43, "positions_angstrom": {"Al": [[5.873, 10.405, 3.966], [6.088, 6.378, 7.606], [6.284, 9.717, 0.858], [9.08, 5.602, 0.191], [0.8, 4.485, 5.544], [1.691, 3.346, 2.794]], "O": [[3.296, 1.294, 6.378], [1.877, 7.541, 7.732], [2.131, 6.566, 2.501], [3.746, 7.185, 9.285], [0.723, 2.973, 6.317], [4.913, 5.615, 6.575], [0.045, 8.864, 1.214], [8.718, 7.556, 5.298], [10.304, 0.317, 7.143], [10.088, 7.139, 3.256], [4.236, 1.013, 3.917], [0.745, 3.003, 1.458], [7.873, 9.86, 7.05], [7.523, 4.887, 0.734], [3.87, 3.557, 5.23], [9.181, 2.235, 10.244], [2.302, 5.622, 5.85], [2.011, 2.151, 4.029], [2.105, 8.944, 10.129], [0.744, 4.693, 3.763], [9.39, 1.651, 5.006], [3.778, 1.541, 1.249], [7.166, 3.494, 8.95], [7.916, 9.415, 1.259], [5.961, 8.094, 7.592], [5.215, 3.411, 0.16], [7.761, 6.018, 7.242], [9.215, 9.745, 9.432], [8.993, 2.494, 7.57], [3.913, 1.671, 8.993], [4.21, 5.912, 3.99], [10.426, 5.919, 6.445], [5.927, 0.766, 0.037], [2.432, 9.936, 2.153], [5.173, 9.918, 2.357], [9.52, 4.634, 9.211], [5.678, 8.267, 0.175], [0.847, 0.728, 0.371], [8.803, 7.278, 10.298], [5.878, 9.352, 5.284], [5.544, 0.351, 7.415], [9.676, 8.067, 7.581], [7.346, 0.741, 3.685], [10.385, 5.496, 1.318], [9.506, 1.259, 2.322], [0.953, 8.047, 5.275], [9.628, 9.694, 4.024], [3.306, 9.657, 7.99], [3.149, 4.157, 2.386], [4.476, 6.198, 1.293], [5.796, 5.779, 9.404]], "Si": [[1.351, 9.731, 0.884], [9.992, 1.821, 6.503], [1.358, 6.955, 6.378], [0.601, 6.019, 2.63], [9.27, 9.655, 7.831], [4.928, 6.92, 10.35], [3.772, 0.391, 2.354], [3.959, 5.175, 5.406], [8.945, 0.728, 3.733], [2.783, 8.377, 8.801], [6.308, 9.461, 6.836], [8.79, 3.226, 8.998], [6.459, 4.34, 10.122], [10.233, 1.829, 0.977], [8.976, 6.873, 6.739], [3.519, 5.695, 2.501], [3.306, 2.045, 4.957], [9.94, 8.198, 4.432], [9.067, 8.771, 0.342], [4.003, 0.664, 7.72], [4.766, 1.857, 10.385]]}}, "run_times": ["a learned potential's quench at 7 K/ps in LAMMPS, 4 melts to a run, 4 runs (401 atoms): 4,565 to 4,674 s each on 4 vCPUs (AMD EPYC).", "a learned potential's quench of 6 small cells in LAMMPS (78 atoms): 256 s on 4 vCPUs (AMD EPYC).", "r²SCAN relaxation, 6 runs (78 atoms): 15 to 32 s each on 16 vCPUs (AMD EPYC, Intel Xeon).", "r²SCAN single point, 6 runs (78 atoms): 5 to 8 s each on 16 vCPUs (AMD EPYC).", "HSE06 single point, 6 runs (78 atoms): 12 to 30 s each on 16 vCPUs (AMD EPYC, Intel Xeon)."]}